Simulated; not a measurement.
{"material": "P6₃mc PbI₂(0001) [4H polytype] on F-43m AlAs(110)", "family": "junctions of semiconductors and insulators", "design": {"substrate": "AlAs", "film": "PbI2", "fit": 1}, "method": "One abrupt interface between two stoichiometric slabs in vacuum, at 0 K, with the film strained to the substrate. Indices are on the axes of each space group's standard setting. Each crystal was relaxed beforehand in r²SCAN+rVV10 in VASP. The learned potential PET-MAD ranked its faces and endings, and with D3 chose the arrangement, and but for magnetic metals and some other magnets set the film's thinning and inner displacements and each slab's far face, which DFT holds as they are. r²SCAN+rVV10 in our DFT code (PAW, 480 eV, dipole correction) relaxed up to 6 Å on each side of the interface, and the same atoms of each slab alone, for up to three pairs of endings. The values are those of the pair with the highest work of separation less the cost of its two cuts, which is the potential's less what the bare slabs gain in DFT. Band edges are those of the unstrained bulk crystals in HSE06, plus any spin–orbit shift, lined up by the atoms' potentials in each slab's middle, and followed to the interface along any field there. The spin–orbit shifts of PbI₂ are HSE06's own, on that build. They're how far the whole zone's edges move, against the mean potential, when the coupling is turned on. The spin–orbit shifts of AlAs are from r²SCAN in VASP.", "check_against_measurements": {"summary": "The valence offsets were compared with published measurements on 103 pairs, whatever face was measured, and the conduction offsets on 40, many of them derived from measured gaps. They were 0.91 and 0.93 eV off (root mean square). Half of the valence offsets were within 0.38 eV, but 19 missed by over 1 eV, and the worst by 3.9 eV. Sorted afterwards, those with a face that is said to be made neutral by a partly filled plane, or with a warning of a field, did no better than predicting no change, and those with a gap of over 6 eV were about 1.2 eV off. The work and the dipole are unchecked. About a fifth of the library was added after this comparison: most of its magnets, ordered alloys and semimetals, every crystal of over 24 atoms, and those with Pr, Nd or a noble gas.", "properties": {"valence offset": {"bar": "missed, with a mean error in a change of 0.92 eV, against a bar of 0.35 and 1.76 for predicting no change", "least_change_taken_as_resolved": "0.95 eV"}, "conduction offset": {"bar": "missed, with a mean error in a change of 0.70 eV, against a bar of 0.35 and 1.42 for predicting no change", "least_change_taken_as_resolved": "0.95 eV"}}}, "known_limit": "Our DFT code often warns that a k-mesh, which is shifted off Γ, lacks the crystal's symmetry. For 107 bulk crystals with that warning, the HSE06 gaps were within 0.1 eV of VASP's. Its effect on the slabs is untested.", "warnings": ["Nothing tests how far the two crystals would react in time, or whether this interface could be grown. Other faces, endings or oxygen contents can give very different values."], "caution": "Some of these results are doubtful; see the notes after them.", "substrate": {"formula": "AlAs", "space_group": "F-43m", "lattice_lengths_A": [5.667, 5.667, 5.667], "face": "(110)", "cells_in_the_ending": 1, "outer_planes_before_relaxing": "AlAs, AlAs at 2.0 Å", "on_the_relaxed_bare_face": "each element's outermost atom lies at a depth of 0.0 Å for As and 0.7 Å for Al", "hse06_gap_eV": 1.98, "r2scan_rvv10_gap_without_spin_orbit_coupling_eV": 1.76, "spin_orbit_coupling_included": true, "bare_ionisation_energy_eV": 5.74, "bare_electron_affinity_eV": 3.76}, "film": {"formula": "PbI2", "space_group": "P6_3mc", "lattice_lengths_A": [4.57, 4.57, 14.122], "face": "(0001)", "cells_in_the_ending": 1, "outer_planes_before_relaxing": "I, Pb at 1.9 Å", "on_the_relaxed_bare_face": "each element's outermost atom lies at a depth of 0.0 Å for I and 1.9 Å for Pb", "note": "The lattice lengths are the unstrained crystal's, and the bare levels the strained film's.", "hse06_gap_eV": 2.05, "r2scan_rvv10_gap_without_spin_orbit_coupling_eV": 2.59, "spin_orbit_coupling_included": true, "bare_ionisation_energy_eV": 6.44, "bare_electron_affinity_eV": 4.39}, "fit": "5 cells of PbI₂(0001) on 4 of AlAs(110), with [1-100] along [1-10], in 90.8 Å² and 132 atoms; the film is strained by +1.3% and −0.8% in the plane and −0.3% along its normal", "values": {"valence_offset_eV": -0.89, "conduction_offset_eV": -0.82, "work_of_separation_J_per_m2": 0.2, "shortest_distance_across_A": 3.77, "interface_dipole_eV": -0.19, "alignment": "staggered (type II), with the lower conduction edge in PbI₂ and the higher valence edge in AlAs"}, "standard_errors": {}, "definitions": {"valence_offset_eV": "The film's valence edge less the substrate's.", "conduction_offset_eV": "The film's conduction edge less the substrate's.", "work_of_separation_J_per_m2": "The energy to part the interface into two relaxed slabs, with the film still strained.", "shortest_distance_across_A": "The shortest distance between an atom of the substrate and one of the film.", "interface_dipole_eV": "How far joining raises the film's levels against the substrate's, from where a common vacuum level puts them."}, "search": ["the learned potential PET-MAD, with D3's dispersion, relaxed 32 placings, and has a work of separation of 0.17 J/m² for this one", "AlAs ends, before relaxing and in one cell of its face, in AlAs, AlAs at 2.0 Å", "PbI₂ ends, before relaxing and in one cell of its face, in I, Pb at 1.9 Å", "this PbI₂ is the 4H polytype, with four planes of anions to a repeat"], "other_endings": [], "bonding": "shortest distance across 3.77 Å (I–Al, the film's atom first); contacts within 1.17 times their covalent radii and 0.7 Å of both atoms' shortest: none", "structure": {"cell_A": [[-8.015, 0.0, 0.0], [-4.007, -11.334, 0.0], [0.0, 0.0, 57.6]], "symbols": "Al As Al As Al As Al As Al As Al As Al As Al As Al As Al As Al As Al As Al As Al As Al As Al As Al As Al As Al As Al As Al As Al As Al As Al As Al As Al As Al As Al As Al As Al As Al As Al As Al As Al As Al As Al As I Pb I I Pb I I Pb I I Pb I I Pb I I Pb I I Pb I I Pb I I Pb I I Pb I I Pb I I Pb I I Pb I I Pb I I Pb I I Pb I I Pb I I Pb I I Pb I I Pb I", "substrate_atoms": 72, "positions_from_the_learned_potential_A": [[-8.02, -6.1, 7.25], [-6.01, -1.59, 6.57], [-6.01, -2.82, 8.69], [-8.02, -4.24, 8.81], [-8.01, -5.68, 10.81], [-6.01, -1.44, 10.77], [-6.01, -2.83, 12.79], [-8.01, -4.25, 12.79], [-8.01, -5.67, 14.8], [-6.01, -1.42, 14.8], [-6.01, -2.83, 16.8], [-8.01, -4.25, 16.8], [-8.01, -5.68, 18.78], [-6.01, -1.44, 18.82], [-6.02, -2.82, 20.89], [-8.02, -4.25, 20.78], [-8.02, -6.08, 22.35], [-6.02, -1.59, 23.01], [-4.01, -6.1, 7.25], [-2.01, -1.59, 6.57], [-2.0, -2.82, 8.69], [-4.01, -4.24, 8.81], [-4.01, -5.68, 10.81], [-2.0, -1.44, 10.77], [-2.0, -2.83, 12.79], [-4.01, -4.25, 12.79], [-4.01, -5.67, 14.8], [-2.0, -1.42, 14.8], [-2.0, -2.83, 16.8], [-4.01, -4.25, 16.8], [-4.01, -5.68, 18.78], [-2.0, -1.44, 18.82], [-2.0, -2.82, 20.89], [-4.01, -4.24, 20.78], [-4.01, -6.09, 22.32], [-2.0, -1.59, 23.01], [-4.01, -0.43, 7.25], [-6.01, -7.25, 6.57], [-6.01, -8.49, 8.69], [-8.02, -9.91, 8.81], [-4.01, -0.01, 10.81], [-6.01, -7.11, 10.77], [-6.01, -8.5, 12.79], [-8.01, -9.92, 12.79], [-8.01, -11.33, 14.8], [-6.01, -7.08, 14.8], [-6.01, -8.5, 16.8], [-8.01, -9.92, 16.8], [-4.01, -0.02, 18.78], [-6.01, -7.11, 18.82], [-6.02, -8.48, 20.89], [-8.02, -9.91, 20.78], [-4.01, -0.43, 22.33], [-6.01, -7.25, 23.01], [-8.02, -0.43, 7.25], [-10.02, -7.25, 6.57], [-10.02, -8.49, 8.69], [-4.01, -9.91, 8.81], [-8.01, -0.01, 10.81], [-10.02, -7.11, 10.77], [-10.02, -8.5, 12.79], [-4.01, -9.92, 12.79], [-4.01, -11.33, 14.8], [-10.02, -7.08, 14.8], [-10.02, -8.5, 16.8], [-4.01, -9.92, 16.8], [-8.02, -0.01, 18.78], [-10.02, -7.11, 18.82], [-10.02, -8.48, 20.89], [-4.01, -9.91, 20.79], [-8.02, -0.42, 22.35], [-10.02, -7.25, 23.01], [-6.63, -10.96, 51.03], [-1.26, -1.88, 49.15], [-3.91, -10.94, 47.28], [-1.28, -1.88, 43.98], [-6.63, -10.95, 42.11], [-3.98, -10.95, 40.23], [-6.64, -10.94, 36.94], [-1.28, -1.88, 35.07], [-3.94, -10.95, 33.2], [-1.25, -1.85, 29.93], [-6.65, -10.95, 28.06], [-4.04, -10.89, 26.09], [-6.63, -1.89, 51.03], [-5.27, -4.15, 49.15], [-3.91, -1.88, 47.28], [-5.28, -4.15, 43.98], [-6.63, -1.88, 42.11], [-3.98, -1.89, 40.23], [-6.64, -1.88, 36.94], [-5.29, -4.14, 35.07], [-3.94, -1.88, 33.2], [-5.36, -4.14, 29.86], [-6.67, -1.9, 27.95], [-3.97, -1.92, 26.26], [-6.63, -6.42, 51.03], [-5.27, -8.68, 49.15], [-3.91, -6.41, 47.28], [-5.28, -8.68, 43.98], [-6.63, -6.42, 42.11], [-3.98, -6.42, 40.23], [-6.64, -6.41, 36.94], [-5.29, -8.68, 35.07], [-3.94, -6.41, 33.2], [-5.3, -8.65, 29.88], [-6.68, -6.42, 27.99], [-4.0, -6.33, 26.24], [-2.62, -4.16, 51.03], [-9.28, -6.42, 49.15], [-7.92, -4.14, 47.28], [-9.29, -6.42, 43.98], [-2.62, -4.15, 42.11], [-7.98, -4.15, 40.23], [-2.63, -4.14, 36.94], [-9.3, -6.41, 35.07], [-7.94, -4.15, 33.2], [-9.3, -6.47, 29.92], [-2.62, -4.14, 28.13], [-8.07, -4.19, 26.07], [-10.63, -8.69, 51.03], [-9.28, -10.95, 49.15], [-7.92, -8.68, 47.28], [-9.29, -10.95, 43.98], [-10.64, -8.68, 42.11], [-7.98, -8.69, 40.23], [-10.64, -8.68, 36.94], [-9.3, -10.94, 35.07], [-7.94, -8.68, 33.2], [-9.35, -10.98, 29.86], [-10.65, -8.69, 28.01], [-8.02, -8.76, 26.15]], "relaxed_positions_A": [[-8.02, -6.1, 7.25], [-6.01, -1.59, 6.57], [-6.01, -2.82, 8.69], [-8.02, -4.24, 8.81], [-8.01, -5.68, 10.81], [-6.01, -1.44, 10.77], [-6.01, -2.83, 12.79], [-8.01, -4.25, 12.79], [-8.01, -5.67, 14.8], [-6.01, -1.42, 14.8], [-6.01, -2.83, 16.8], [-8.01, -4.25, 16.8], [-8.02, -5.68, 18.79], [-6.01, -1.44, 18.82], [-6.01, -2.81, 20.89], [-8.02, -4.24, 20.8], [-8.02, -6.07, 22.37], [-6.02, -1.59, 23.02], [-4.01, -6.1, 7.25], [-2.01, -1.59, 6.57], [-2.0, -2.82, 8.69], [-4.01, -4.24, 8.81], [-4.01, -5.68, 10.81], [-2.0, -1.44, 10.77], [-2.0, -2.83, 12.79], [-4.01, -4.25, 12.79], [-4.01, -5.67, 14.8], [-2.0, -1.42, 14.8], [-2.0, -2.83, 16.8], [-4.01, -4.25, 16.8], [-4.01, -5.68, 18.79], [-2.0, -1.44, 18.82], [-2.0, -2.81, 20.89], [-4.01, -4.24, 20.79], [-4.01, -6.08, 22.36], [-2.0, -1.59, 23.02], [-4.01, -0.43, 7.25], [-6.01, -7.25, 6.57], [-6.01, -8.49, 8.69], [-8.02, -9.91, 8.81], [-4.01, -0.01, 10.81], [-6.01, -7.11, 10.77], [-6.01, -8.5, 12.79], [-8.01, -9.92, 12.79], [-8.01, -11.33, 14.8], [-6.01, -7.08, 14.8], [-6.01, -8.5, 16.8], [-8.01, -9.92, 16.8], [-4.01, -0.01, 18.78], [-6.01, -7.11, 18.82], [-6.02, -8.48, 20.89], [-8.02, -9.91, 20.79], [-4.01, -0.42, 22.36], [-6.01, -7.25, 23.02], [-8.02, -0.43, 7.25], [-10.02, -7.25, 6.57], [-10.02, -8.49, 8.69], [-4.01, -9.91, 8.81], [-8.01, -0.01, 10.81], [-10.02, -7.11, 10.77], [-10.02, -8.5, 12.79], [-4.01, -9.92, 12.79], [-4.01, -11.33, 14.8], [-10.02, -7.08, 14.8], [-10.02, -8.5, 16.8], [-4.01, -9.92, 16.8], [-8.02, -0.01, 18.79], [-10.02, -7.11, 18.82], [-10.02, -8.48, 20.89], [-4.01, -9.9, 20.8], [-8.02, -0.39, 22.39], [-10.02, -7.25, 23.02], [-6.62, -10.96, 51.02], [-1.26, -1.89, 49.14], [-3.91, -10.95, 47.27], [-1.27, -1.89, 43.97], [-6.63, -10.96, 42.1], [-3.98, -10.96, 40.22], [-6.64, -10.95, 36.93], [-1.28, -1.88, 35.06], [-3.93, -10.95, 33.19], [-1.24, -1.86, 29.93], [-6.65, -10.94, 28.06], [-4.04, -10.89, 26.06], [-6.62, -1.89, 51.02], [-5.27, -4.16, 49.14], [-3.91, -1.88, 47.27], [-5.28, -4.16, 43.97], [-6.63, -1.89, 42.1], [-3.98, -1.89, 40.22], [-6.64, -1.88, 36.93], [-5.29, -4.15, 35.06], [-3.93, -1.88, 33.19], [-5.37, -4.13, 29.85], [-6.68, -1.89, 27.93], [-3.97, -1.92, 26.26], [-6.62, -6.43, 51.02], [-5.27, -8.69, 49.14], [-3.91, -6.42, 47.27], [-5.28, -8.69, 43.97], [-6.63, -6.42, 42.1], [-3.98, -6.42, 40.22], [-6.64, -6.42, 36.93], [-5.29, -8.68, 35.06], [-3.93, -6.42, 33.19], [-5.3, -8.64, 29.88], [-6.69, -6.43, 27.98], [-4.0, -6.33, 26.22], [-2.62, -4.16, 51.02], [-9.28, -6.42, 49.14], [-7.92, -4.15, 47.27], [-9.29, -6.42, 43.97], [-2.62, -4.16, 42.1], [-7.98, -4.16, 40.22], [-2.63, -4.15, 36.93], [-9.3, -6.42, 35.06], [-7.94, -4.15, 33.19], [-9.3, -6.48, 29.92], [-2.62, -4.14, 28.12], [-8.07, -4.19, 26.06], [-10.63, -8.7, 51.02], [-9.28, -10.96, 49.14], [-7.92, -8.68, 47.27], [-9.29, -10.96, 43.97], [-10.64, -8.69, 42.1], [-7.98, -8.69, 40.22], [-10.64, -8.68, 36.93], [-9.3, -10.95, 35.06], [-7.94, -8.68, 33.19], [-9.35, -10.99, 29.85], [-10.66, -8.69, 28.0], [-8.02, -8.76, 26.14]], "largest_force_eV_per_A": 0.019}, "notes_on_the_results": {"warnings": ["The comparison with measurements had no search of the whole zone, and took every spin–orbit shift from r²SCAN, so it doesn't test how the edges of PbI₂ are found here."]}, "run_times": ["structure search with the learned potential PET-MAD and D3 (132 atoms): 202 s on 16 vCPUs (AMD EPYC).", "r²SCAN+rVV10 potentials and edges of a bulk crystal in our DFT code, 2 runs (2 to 6 atoms): 4 to 5 s each on 16 vCPUs (AMD EPYC).", "HSE06 band edges of a bulk crystal in our DFT code, 2 runs (2 to 6 atoms): 6 to 16 s each on 16 vCPUs (AMD EPYC).", "r²SCAN+rVV10 relaxation of a slab in our DFT code, 3 runs (60 to 132 atoms): 34 to 267 s each on 16 vCPUs (Intel Xeon).", "r²SCAN+rVV10 single point of a slab in our DFT code, 3 runs (60 to 132 atoms): 64 to 282 s each on 16 vCPUs (Intel Xeon).", "HSE06 band edges of AlAs, at listed points and over the zone, in our DFT code (2 atoms): 8 s on 16 vCPUs (AMD EPYC).", "HSE06 band edges of PbI₂, at listed points and over the zone, in our DFT code (6 atoms): 19 s on 16 vCPUs (Intel Xeon).", "HSE06 band edges of PbI₂ over the zone, without and with spin–orbit coupling, each started from r²SCAN, in our DFT code (6 atoms): 486 s on 16 vCPUs (Intel Xeon)."]}